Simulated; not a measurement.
{"series": "Adsorption of oxidants on Ru(0001), with a full layer of H in fcc hollows", "what_changes": "the oxidant", "about": "These values are gathered from the members' own records, and the series may have further members that aren't given here. A pair of members is compared in the methods that have both. The methods disagree on it if two put it in opposite orders, each by more than any stated margin, and it's otherwise too close to tell if one is within that margin. Signs are counted likewise. A percentage is null where the mean size is within the margin. Agreement between methods doesn't show that they're right.", "quantities": [{"quantity": "adsorption energy, in eV", "methods_and_checks": ["Plane-wave PAW DFT, with one adsorbate in a periodic slab's cell. A learned potential proposed the poses, r²SCAN+rVV10 relaxed the best, and the other functionals took its lowest structure, which they relaxed again on metals and left as it was elsewhere, so another form may be lower in them. Each value is for the lowest structure found in which the adsorbate stays whole, counted from the clean slab and the free adsorbate, and is negative for binding. A member that reacted in every start, or in effect in its lowest structure, is missing. Reactions weren't searched for and no barrier was calculated, so a member with no remark on a lower product may be only metastable too. Members can also differ in their cell, as each one's coverage shows, and unlike surfaces in their slab's thickness and in how fully they're ended."], "members": [{"member": "H2O", "note": "1.0 per nm²; no bond to the surface; its class is unchecked against measurements", "r²SCAN+rVV10": -0.18, "rev-vdW-DF2": -0.13, "vdW-DF2": -0.13}, {"member": "O2", "note": "1.0 per nm²; O bonded to the surface's Ru at 2.02 Å; the search also met a lower product of a reaction, at -1.27 eV in r²SCAN+rVV10; its class is unchecked against measurements", "r²SCAN+rVV10": -0.64, "rev-vdW-DF2": -0.74, "vdW-DF2": -0.6, "RPBE": 0.02}, {"member": "O3", "note": "1.0 per nm²; O bonded to the surface's Ru at 2.02 Å; the search also met a lower product of a reaction, at -5.11 eV in r²SCAN+rVV10; its class is unchecked against measurements", "r²SCAN+rVV10": -1.65, "rev-vdW-DF2": -1.37, "vdW-DF2": -1.33}, {"member": "N2O", "note": "1.0 per nm²; no bond to the surface; its class is unchecked against measurements", "r²SCAN+rVV10": -0.21, "rev-vdW-DF2": -0.16, "vdW-DF2": -0.17}, {"member": "CO2", "note": "1.0 per nm²; no bond to the surface; its class is unchecked against measurements", "r²SCAN+rVV10": -0.2, "rev-vdW-DF2": -0.15, "vdW-DF2": -0.16}], "agreement": {"margin": 0.05, "all methods": {"on_each_member's_sign": {"agree": 4, "disagree": 0, "too_close_to_tell": 1}, "on_each_pair's_order": {"agree": 7, "disagree": 0, "too_close_to_tell": 3}}, "rev-vdW-DF2 against r²SCAN+rVV10": {"on_each_member's_sign": {"agree": 5, "disagree": 0}, "on_each_pair's_order": {"agree": 7, "disagree": 0, "too_close_to_tell": 3}, "mean_difference": 0.066, "mean_absolute_difference_as_percent_of_the_mean_size": 18.4, "mean_absolute_difference_in_changes_between_members_as_percent_of_their_mean_size": 22.5}, "vdW-DF2 against r²SCAN+rVV10": {"on_each_member's_sign": {"agree": 5, "disagree": 0}, "on_each_pair's_order": {"agree": 7, "disagree": 0, "too_close_to_tell": 3}, "mean_difference": 0.098, "mean_absolute_difference_as_percent_of_the_mean_size": 17.0, "mean_absolute_difference_in_changes_between_members_as_percent_of_their_mean_size": 16.9}}}]}